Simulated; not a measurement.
{"material": "R-3m Bi₂Te₂S(0001) on F-43m InAs(111)A", "family": "junctions of semiconductors and insulators", "design": {"substrate": "InAs", "film": "Bi2Te2S", "fit": 1}, "method": "One abrupt interface between two stoichiometric slabs in vacuum, at 0 K, with the film strained to the substrate. Indices are on the axes of each space group's standard setting. Each crystal was relaxed beforehand in r²SCAN+rVV10 in VASP. The learned potential PET-MAD ranked its faces and endings, and with D3 chose the arrangement, and but for magnetic metals and some other magnets set the film's thinning and inner displacements and each slab's far face, which DFT holds as they are. r²SCAN+rVV10 in our DFT code (PAW, 480 eV, dipole correction) relaxed up to 6 Å on each side of the interface, and the same atoms of each slab alone, for up to three pairs of endings. The values are those of the pair with the highest work of separation less the cost of its two cuts, which is the potential's. Band edges are those of the unstrained bulk crystals in HSE06, plus any spin–orbit shift, lined up by the atoms' potentials in each slab's middle, and followed to the interface along any field there. The spin–orbit shifts of InAs and Bi₂Te₂S are HSE06's own, on that build. They're how far the whole zone's edges move, against the mean potential, when the coupling is turned on.", "check_against_measurements": {"summary": "The valence offsets were compared with published measurements on 103 pairs, whatever face was measured, and the conduction offsets on 40, many of them derived from measured gaps. They were 0.91 and 0.93 eV off (root mean square). Half of the valence offsets were within 0.38 eV, but 19 missed by over 1 eV, and the worst by 3.9 eV. Sorted afterwards, those with a face that is said to be made neutral by a partly filled plane, or with a warning of a field, did no better than predicting no change, and those with a gap of over 6 eV were about 1.2 eV off. The work and the dipole are unchecked. About a fifth of the library was added after this comparison: most of its magnets, ordered alloys and semimetals, every crystal of over 24 atoms, and those with Pr, Nd or a noble gas.", "properties": {"valence offset": {"bar": "missed, with a mean error in a change of 0.92 eV, against a bar of 0.35 and 1.76 for predicting no change", "least_change_taken_as_resolved": "0.95 eV"}, "conduction offset": {"bar": "missed, with a mean error in a change of 0.70 eV, against a bar of 0.35 and 1.42 for predicting no change", "least_change_taken_as_resolved": "0.95 eV"}}}, "known_limit": "Our DFT code often warns that a k-mesh, which is shifted off Γ, lacks the crystal's symmetry. For 107 bulk crystals with that warning, the HSE06 gaps were within 0.1 eV of VASP's. Its effect on the slabs is untested.", "warnings": ["Nothing tests how far the two crystals would react in time, or whether this interface could be grown. Other faces, endings or oxygen contents can give very different values."], "caution": "Some of these results are doubtful; see the notes after them.", "substrate": {"formula": "InAs", "space_group": "F-43m", "lattice_lengths_A": [6.088, 6.088, 6.088], "face": "(111)A", "cells_in_the_ending": 4, "outer_planes_before_relaxing": "As, In₄ at 2.6 Å", "on_the_relaxed_bare_face": "each element's outermost atom lies at a depth of 0.0 Å for As and 1.7 Å for In", "hse06_gap_eV": 0.27, "r2scan_rvv10_gap_without_spin_orbit_coupling_eV": 0.12, "spin_orbit_coupling_included": true, "bare_ionisation_energy_eV": 5.21, "bare_electron_affinity_eV": 4.93}, "film": {"formula": "Bi2Te2S", "space_group": "R-3m", "lattice_lengths_A": [4.259, 4.259, 30.581], "face": "(0001)", "cells_in_the_ending": 1, "outer_planes_before_relaxing": "Te, Bi at 1.8 Å", "on_the_relaxed_bare_face": "each element's outermost atom lies at a depth of 0.0 Å for Te, 1.7 Å for Bi and 3.5 Å for S", "note": "The lattice lengths are the unstrained crystal's, and the bare levels the strained film's.", "hse06_gap_eV": 0.14, "r2scan_rvv10_gap_without_spin_orbit_coupling_eV": 0.61, "spin_orbit_coupling_included": true, "bare_ionisation_energy_eV": 5.37, "bare_electron_affinity_eV": 5.23}, "fit": "4 cells of Bi₂Te₂S(0001) on 4 of InAs(111)A, with [2-1-10] along [10-1], in 64.2 Å² and 116 atoms; the film is strained by +1.1% and +1.1% in the plane and −1.7% along its normal", "values": {"valence_offset_eV": null, "conduction_offset_eV": null, "work_of_separation_J_per_m2": 0.35, "shortest_distance_across_A": 2.55, "interface_dipole_eV": null, "alignment": null}, "standard_errors": {}, "definitions": {"valence_offset_eV": "The film's valence edge less the substrate's.", "conduction_offset_eV": "The film's conduction edge less the substrate's.", "work_of_separation_J_per_m2": "The energy to part the interface into two relaxed slabs, with the film still strained.", "shortest_distance_across_A": "The shortest distance between an atom of the substrate and one of the film.", "interface_dipole_eV": "How far joining raises the film's levels against the substrate's, from where a common vacuum level puts them."}, "search": ["the learned potential PET-MAD, with D3's dispersion, relaxed 32 placings, and has a work of separation of 0.46 J/m² for this one", "InAs(111)A is made neutral by a partly filled outer plane, and ends, before relaxing and in 4 cells of its face, in As, In₄ at 2.6 Å", "Bi₂Te₂S ends, before relaxing and in one cell of its face, in Te, Bi at 1.8 Å"], "other_endings": [], "bonding": "shortest distance across 2.55 Å (Te–As, the film's atom first); contacts within 1.17 times their covalent radii and 0.7 Å of both atoms' shortest: Te–As 1.6 per nm² at 2.55 Å, Bi–As 3.1 per nm² at 2.85–2.86 Å, Te–In 4.7 per nm² at 3.06–3.18 Å", "structure": {"cell_A": [[8.609, 0.0, 0.0], [-4.305, 7.456, 0.0], [0.0, 0.0, 67.2]], "symbols": "As As As In In In In As As As As In In In In As As As As In In In In As As As As In In In In As As As As In In In In As As As As In In In In As As As As In In In In As Te Bi S Bi Te Te Bi S Bi Te Te Bi S Bi Te Te Bi S Bi Te Te Bi S Bi Te Te Bi S Bi Te Te Bi S Bi Te Te Bi S Bi Te Te Bi S Bi Te Te Bi S Bi Te Te Bi S Bi Te Te Bi S Bi Te", "substrate_atoms": 56, "positions_from_the_learned_potential_A": [[2.1, 6.25, 7.54], [4.31, 2.42, 7.54], [-2.09, 6.24, 7.54], [4.31, 6.98, 8.71], [6.05, 3.96, 8.71], [0.0, 7.45, 8.71], [2.57, 3.97, 8.72], [0.0, 0.02, 11.3], [-2.14, 3.71, 11.31], [0.0, 7.45, 11.34], [2.14, 3.71, 11.31], [2.17, 1.23, 12.19], [-0.0, 4.98, 12.19], [6.44, 1.23, 12.19], [4.3, 4.97, 12.2], [2.15, 1.24, 14.83], [-0.0, 4.97, 14.83], [6.46, 1.24, 14.83], [4.3, 4.97, 14.83], [4.3, 2.49, 15.71], [2.15, 6.21, 15.71], [0.0, 2.49, 15.71], [-2.15, 6.21, 15.71], [4.3, 2.49, 18.34], [2.15, 6.21, 18.34], [0.0, 2.49, 18.34], [-2.15, 6.21, 18.34], [-2.15, 3.73, 19.22], [4.3, 7.46, 19.22], [2.15, 3.73, 19.22], [-0.0, 7.46, 19.22], [-2.15, 3.73, 21.86], [4.3, 7.46, 21.86], [2.15, 3.73, 21.86], [-0.0, 7.46, 21.86], [0.0, 4.97, 22.74], [2.15, 1.24, 22.74], [4.3, 4.97, 22.74], [6.46, 1.24, 22.74], [0.0, 4.97, 25.37], [2.15, 1.24, 25.37], [4.3, 4.97, 25.37], [6.46, 1.24, 25.37], [2.16, 6.22, 26.18], [4.31, 2.48, 26.3], [-2.17, 6.22, 26.16], [0.0, 2.47, 26.18], [2.18, 6.17, 28.83], [4.42, 2.43, 29.04], [-2.35, 6.33, 28.81], [0.08, 2.5, 28.83], [8.44, 0.11, 29.88], [-2.01, 3.85, 29.6], [-0.04, 7.3, 29.6], [2.24, 3.7, 29.73], [1.61, 4.1, 32.36], [0.47, 7.25, 59.66], [-1.68, 6.01, 57.91], [2.62, 1.04, 56.18], [0.47, 7.24, 54.48], [-1.68, 6.0, 52.73], [2.62, 1.03, 49.64], [-3.83, 7.24, 47.88], [-1.68, 6.0, 46.17], [2.63, 1.03, 44.46], [-3.83, 7.24, 42.71], [-1.68, 6.0, 39.62], [2.63, 1.03, 37.86], [-3.77, 7.21, 36.1], [-1.74, 6.03, 34.59], [2.64, 0.95, 32.76], [-1.68, 3.52, 59.66], [4.78, 2.28, 57.91], [4.78, 4.76, 56.18], [-1.68, 3.52, 54.48], [4.78, 2.27, 52.73], [4.78, 4.76, 49.64], [2.63, 3.51, 47.88], [4.78, 2.27, 46.17], [4.78, 4.76, 44.46], [2.63, 3.52, 42.71], [4.78, 2.27, 39.62], [4.78, 4.76, 37.86], [2.71, 3.46, 36.02], [4.8, 2.26, 34.58], [4.84, 4.78, 32.76], [-3.83, 7.25, 59.66], [2.62, 6.01, 57.91], [6.93, 1.04, 56.18], [-3.83, 7.24, 54.48], [2.63, 6.0, 52.73], [6.93, 1.03, 49.64], [0.47, 7.24, 47.88], [2.62, 6.0, 46.17], [6.93, 1.03, 44.46], [0.47, 7.24, 42.71], [2.62, 6.0, 39.62], [6.93, 1.03, 37.86], [0.46, 7.33, 36.19], [2.63, 5.94, 34.27], [7.04, 0.96, 32.45], [2.63, 3.52, 59.66], [0.47, 2.28, 57.91], [0.47, 4.76, 56.18], [2.63, 3.52, 54.48], [0.47, 2.27, 52.73], [0.47, 4.76, 49.64], [-1.68, 3.51, 47.88], [0.47, 2.27, 46.17], [0.47, 4.76, 44.46], [-1.68, 3.52, 42.71], [0.47, 2.27, 39.62], [0.47, 4.76, 37.86], [-1.76, 3.48, 36.19], [0.54, 2.29, 34.28], [-0.54, 5.3, 31.77]], "relaxed_positions_A": [[2.1, 6.25, 7.54], [4.31, 2.42, 7.54], [-2.09, 6.24, 7.54], [4.31, 6.98, 8.71], [6.05, 3.96, 8.71], [0.0, 7.45, 8.71], [2.57, 3.97, 8.72], [0.0, 0.02, 11.3], [-2.14, 3.71, 11.31], [0.0, 7.45, 11.34], [2.14, 3.71, 11.31], [2.17, 1.23, 12.19], [-0.0, 4.98, 12.19], [6.44, 1.23, 12.19], [4.3, 4.97, 12.2], [2.15, 1.24, 14.83], [0.0, 4.97, 14.83], [6.46, 1.24, 14.83], [4.3, 4.97, 14.83], [4.3, 2.49, 15.71], [2.15, 6.21, 15.71], [0.0, 2.49, 15.71], [-2.15, 6.21, 15.71], [4.3, 2.49, 18.34], [2.15, 6.21, 18.34], [0.0, 2.49, 18.34], [-2.15, 6.21, 18.34], [-2.15, 3.73, 19.22], [4.3, 7.46, 19.22], [2.15, 3.73, 19.22], [0.0, 7.46, 19.22], [-2.15, 3.73, 21.86], [4.3, 7.46, 21.86], [2.15, 3.73, 21.86], [0.0, 7.46, 21.86], [0.0, 4.97, 22.74], [2.15, 1.24, 22.74], [4.3, 4.97, 22.74], [6.46, 1.24, 22.74], [0.0, 4.97, 25.37], [2.15, 1.24, 25.37], [4.3, 4.97, 25.37], [6.46, 1.24, 25.37], [2.16, 6.21, 26.27], [4.31, 2.48, 26.33], [-2.16, 6.22, 26.13], [0.01, 2.48, 26.27], [2.39, 6.24, 28.91], [4.4, 2.44, 29.06], [-2.29, 6.3, 28.71], [0.11, 2.29, 28.91], [8.76, -0.07, 30.45], [-1.93, 3.81, 29.45], [0.05, 7.24, 29.45], [2.16, 3.74, 29.65], [1.5, 4.14, 32.39], [0.33, 7.31, 59.7], [-1.83, 6.07, 57.95], [2.48, 1.1, 56.22], [0.33, 7.3, 54.52], [-1.82, 6.06, 52.77], [2.48, 1.09, 49.68], [-3.98, 7.3, 47.92], [-1.82, 6.06, 46.21], [2.48, 1.09, 44.5], [-3.98, 7.3, 42.75], [-1.82, 6.06, 39.66], [2.48, 1.09, 37.9], [-3.89, 7.25, 36.1], [-1.85, 6.08, 34.59], [2.51, 1.01, 32.78], [-1.82, 3.58, 59.7], [4.63, 2.34, 57.95], [4.63, 4.82, 56.22], [-1.82, 3.58, 54.52], [4.63, 2.33, 52.77], [4.63, 4.82, 49.68], [2.48, 3.57, 47.92], [4.63, 2.33, 46.21], [4.63, 4.82, 44.5], [2.48, 3.58, 42.75], [4.63, 2.33, 39.66], [4.63, 4.82, 37.9], [2.42, 3.61, 36.21], [4.71, 2.29, 34.55], [4.71, 4.83, 32.78], [-3.98, 7.31, 59.7], [2.48, 6.07, 57.95], [6.78, 1.1, 56.22], [-3.98, 7.3, 54.52], [2.48, 6.06, 52.77], [6.78, 1.09, 49.68], [0.33, 7.3, 47.92], [2.48, 6.06, 46.21], [6.79, 1.09, 44.5], [0.33, 7.3, 42.75], [2.48, 6.06, 39.66], [6.79, 1.09, 37.9], [0.31, 7.32, 36.24], [2.51, 5.97, 34.33], [6.77, 1.1, 32.64], [2.48, 3.58, 59.7], [0.33, 2.34, 57.95], [0.33, 4.82, 56.22], [2.48, 3.58, 54.52], [0.33, 2.33, 52.77], [0.33, 4.82, 49.68], [-1.82, 3.57, 47.92], [0.33, 2.33, 46.21], [0.33, 4.82, 44.5], [-1.82, 3.58, 42.75], [0.33, 2.33, 39.66], [0.33, 4.82, 37.9], [-1.85, 3.58, 36.24], [0.43, 2.35, 34.33], [-0.65, 5.37, 31.76]], "largest_force_eV_per_A": 0.042}, "notes_on_the_results": {"warnings": ["InAs's bare levels, and so the dipole, are those of its partly filled plane, and may be far from a real surface's. So may the line-up, where the crystals hardly bond.", "Spin–orbit coupling may close or invert Bi₂Te₂S's gap, so its edges may be out by a few tenths of an eV.", "The joined cell has next to no gap in r²SCAN, so the offsets depend on how the states there are filled.", "The joined cell has rearranged, moving an atom of Te in Bi₂Te₂S by 1.5 Å, and another search could end elsewhere.", "The crystals have begun to react or mix, and the values include that. These atoms have lost at least half of their shortest bonds to their own crystal, and are bonded to the other: 1 Te of Bi₂Te₂S (from Bi to As).", "Alone, the slab of InAs has rearranged, moving an atom of As by 2.6 Å. Its bare levels are that slab's, and the work is measured against it.", "The comparison with measurements had no search of the whole zone, and took every spin–orbit shift from r²SCAN, so it doesn't test how the edges of InAs and Bi₂Te₂S are found here."], "why_null": "Values of valence_offset_eV, conduction_offset_eV, interface_dipole_eV and alignment that aren't known to be sound are left out."}, "run_times": ["structure search with the learned potential PET-MAD and D3 (116 atoms): 206 s on 16 vCPUs (AMD EPYC).", "r²SCAN+rVV10 potentials and edges of a bulk crystal in our DFT code, 2 runs (2 to 5 atoms): 4 to 14 s each on 16 vCPUs (AMD EPYC).", "HSE06 band edges of a bulk crystal in our DFT code, 2 runs (2 to 5 atoms): 6 to 16 s each on 16 vCPUs (AMD EPYC).", "r²SCAN+rVV10 relaxation of a slab in our DFT code, 3 runs (56 to 116 atoms): 30 to 363 s each on 16 vCPUs (AMD EPYC, Intel Xeon).", "r²SCAN+rVV10 single point of a slab in our DFT code, 3 runs (56 to 116 atoms): 60 to 282 s each on 16 vCPUs (AMD EPYC).", "HSE06 band edges of InAs, at listed points and over the zone, in our DFT code (2 atoms): 9 s on 16 vCPUs (AMD EPYC).", "HSE06 band edges of InAs over the zone, without and with spin–orbit coupling, each started from r²SCAN, in our DFT code (2 atoms): 99 s on 16 vCPUs (Intel Xeon).", "HSE06 band edges of Bi₂Te₂S, at listed points and over the zone, in our DFT code (5 atoms): 21 s on 16 vCPUs (Intel Xeon).", "HSE06 band edges of Bi₂Te₂S over the zone, without and with spin–orbit coupling, each started from r²SCAN, in our DFT code (5 atoms): 418 s on 16 vCPUs (Intel Xeon)."]}